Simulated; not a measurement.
{"formula": "Sr6FeIr2O12", "space_group": "C2/m", "property": "magnetic ground state among collinear orders", "method": {"name": "r²SCAN", "program": "The DFT code, and the DFT code for spin–orbit coupling, in r²SCAN's locally collinear form", "known_error": "On oxides and halides that come out as metals without a U in our tests, it told rightly whether a magnet has a net moment or is an antiferromagnet in 25 of 44, and gave moments to 32 of 38 that have no magnetic order. Its competing phases and elements may have used any of our builds. Put on one zero, their energies agreed within 0.13 meV per atom in nine of ten, but about one magnetic run in fifty ended in another state."}, "notes": ["The moments are spins alone, and a site's is that within a sphere whose radius is about 0.4 of its atom's shortest bond. That holds only a third to three quarters of a 4d or 5d ion's spin.", "A label such as O1 counts that element's sites, in the structure's order.", "The values with spin–orbit coupling rest on a further run, with no atom moved and the spins started along c. All the others leave it out.", "Without a U, r²SCAN can turn an insulating oxide or halide with moments into a metal.", "The magnetic orders were compared without spin–orbit coupling, which is strong on Ir, and can change which is lowest.", "r²SCAN can give a metal moments that are too large, or that the real one lacks, and can choose the wrong order."], "caution": "Some of these results are doubtful; see the notes after them.", "structure": {"cell": {"a": 16.596, "b": 5.525, "c": 6.891, "beta": 113.66}, "sites": [["Sr", "4i", 0.114, 0, 0.7078], ["Sr", "4i", 0.211, 0, 0.2919], ["Sr", "4i", 0.452, 0, 0.7115], ["Fe", "2a", 0, 0, 0], ["Ir", "4i", 0.3329, 0, 1], ["O", "4e", 0.25, 0.25, 0], ["O", "4i", 0.0538, 0, 0.3227], ["O", "4i", 0.281, 0, 0.6769], ["O", "4i", 0.3886, 0, 0.322], ["O", "8j", 0.0844, 0.2529, 0.0006]], "relaxed_in": "r²SCAN", "starting_structure": "a guess, made by putting other elements into another crystal's structure, and relaxing or resizing it with learned potentials"}, "values": {"magnetic_order": "ferromagnetic", "kind_of_order_is_decided_in_this_method": false, "net_moment_μB_per_formula_unit": 8.0, "magnetisation_T": 0.32, "site_moments_μB": {"Fe": 3.8, "Ir": 0.73, "O1": 0.25, "O2": 0.15, "O3": 0.03, "O4": 0.04, "O5": 0.18}, "spin_polarisation_at_fermi_level_percent": -100, "whole_band_gap_of_the_insulating_spin_eV": 2.6, "with_spin_orbit": {"sizes_of_spin_moments_μB": {"Fe": 3.81, "Ir": 0.63, "O": {"from": 0.03, "to": 0.21}}, "net_spin_moment_μB_per_formula_unit": 7.53}, "without_it_on_the_same_k_points": {"sizes_of_spin_moments_μB": {"Fe": 3.81, "Ir": 0.73, "O": {"from": 0.03, "to": 0.25}}, "net_spin_moment_μB_per_formula_unit": 8.0}, "list_of_orders": [{"order": "spins opposed in none of the Ir–Ir pairs at 3.90 Å, none of the Fe–Ir pairs at 3.91 Å and all at 6.89 Å", "energy_meV_per_magnetic_atom": -0.7}, {"order": "parallel spins", "energy_meV_per_magnetic_atom": 0}, {"order": "spins opposed in none of the Ir–Ir pairs at 3.90 Å, half of the Fe–Ir pairs at 3.91 Å and half at 6.89 Å", "energy_meV_per_magnetic_atom": 5.1}, {"order": "Fe opposed to Ir (spins opposed in none of the Ir–Ir pairs at 3.90 Å, all of the Fe–Ir pairs at 3.91 Å and all at 6.89 Å)", "energy_meV_per_magnetic_atom": 16.7}]}, "ground_state": {"method": "r²SCAN", "program": "The DFT code, and the DFT code for spin–orbit coupling, in r²SCAN's locally collinear form", "energy_above_hull_meV_per_atom": 0}, "notes_on_the_results": {"notes": ["By their coarse meshes of k-points, the list's energies can be several meV off.", "The polarisation is averaged over about 0.1 eV, and is negative since it favours the minority spin.", "The magnetic order is undecided, since the lowest states are too close to rank with confidence. One of them has opposed spins and no net moment, and the values are for another. The pairs that O bridges at over 140° are Ir–O–Ir at 3.90 Å (180°); and Fe–O–Ir at 3.91 Å (180°).", "No state is clearly lower than this one, of those found from 16 collinear starts. The list's distances and energies, per Fe or Ir atom, are from rougher runs with fewer k-points, on the structure relaxed from parallel spins. With the full k-points, and relaxed only where that promised a gain, the best other state lies 0.7 meV per Fe or Ir atom lower. That is so slight that parallel spins are shown by convention. The list leaves out further states, from +16.6 up.", "The ground state's Fermi level lies about 0.6 eV below a gap of about 0.5 eV, with 3 holes between them for every 21 atoms. It is a half-metal, with its gap in the majority spin.", "The spins' common axis was held where it started, and another may be lower in energy.", "With spin–orbit coupling, Ir's spin density can point many ways within each atom, and r²SCAN has no unique form for that. The run with it takes the locally collinear form, which follows the spin's direction at each point. The gap and Ir's spin can depend strongly on that choice, and on the code. The projected form, which is the DFT code's default and takes only the spin along one axis, tends to give narrower gaps, and the multicollinear form wider ones. None is known to be the most accurate.", "The integral of the spin density's size, whatever its direction, is 7.70 μB per formula unit with the coupling and 8.17 without it."]}}